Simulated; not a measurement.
{"material": "Pm-3m RuAl(111) on R-3 NiTiO₃(0001)", "family": "metals on semiconductors and insulators", "design": {"substrate": "NiTiO3", "film": "RuAl", "fit": 1}, "method": "One abrupt interface between two stoichiometric slabs in vacuum, at 0 K, with the film strained to the substrate. Indices are on the axes of each space group's standard setting. Each crystal was relaxed beforehand in r²SCAN+rVV10 in VASP. The learned potential PET-MAD ranked its faces and endings, and with D3 chose the arrangement, and but for magnetic metals and some other magnets set the film's thinning and inner displacements and each slab's far face, which DFT holds as they are. r²SCAN+rVV10 in our DFT code (PAW, 480 eV, dipole correction) relaxed up to 6 Å on each side of the interface, and the same atoms of each slab alone, for up to three pairs of endings. The values are those of the pair with the highest work of separation less the cost of its two cuts, which is the potential's less what the bare slabs gain in DFT. Band edges are those of the unstrained bulk crystals in HSE06, plus any spin–orbit shift from r²SCAN in VASP, lined up by the atoms' potentials in each slab's middle, and followed to the interface along any field there.", "check_against_measurements": {"summary": "The barriers were compared with published measurements on 249 pairs, whatever face was measured and with a pair's two barriers related by its measured gap, and were 0.45 eV off for electrons and 0.53 for holes (root mean square), with the largest misses on wide gaps. Their differences between two substrates under one metal beat predicting none, though for electrons only narrowly without the gaps of over 5 eV, but those between two metals on one substrate didn't: they were 0.44 eV off against 0.38, though 70% of those measured at 0.2 eV or more had the right sign. The works were compared with those of 62 pairs, mostly from liquid drops on ceramics or glass and then raised by 28% (the median by which the solid metals' calculated surface energies exceed their liquids' measured surface tensions), and were 0.76 J/m² too high on average, most of all on nitrides, SiC and diamond, and their differences were worse than predicting none (1.04 against 0.54 J/m²). The dipole is unchecked. Where two metals' barriers were calculated to differ by 0.65 eV or more, the measured difference was typically a third of that, so a ranking of metals is the calculation's, and may not hold in real contacts. The 25 electron barriers that were calculated at 0.6 eV or less, with 1.5 eV or more for holes, were 0.5 eV too low on average. About a fifth of the library was added after this comparison: most of its magnets, ordered alloys and semimetals, every crystal of over 24 atoms, and those with Pr, Nd or a noble gas. Eleven electron barriers with those metals, seven of them Cr's, were then 0.77 eV off, or 0.43 without Cr on BN, which was 2.2 eV too low. Three more were stopped unfinished.", "properties": {"electron barrier": {"bar": "missed, with an error in a change of substrate of 0.63 eV, against a bar of 0.40 and 1.31 for predicting no change", "least_change_taken_as_resolved": "0.65 eV"}, "hole barrier": {"bar": "missed, with an error in a change of substrate of 0.80 eV, against a bar of 0.40 and 1.71 for predicting no change", "least_change_taken_as_resolved": "0.8 eV"}}, "failed": {"a barrier's change between two metals on one substrate": "an error of 0.44 eV, against a bar of 0.40 and 0.38 for predicting no change", "work of separation": "an error in a change of 1.04 J/m², against a bar of 0.45 and 0.54 for predicting no change"}}, "known_limit": "Against measurements of liquid metals on crystals with a gap, this method's works of separation did worse than predicting no change. They are those of ideal, clean faces, and can be many times the measured ones, above all on diamond, SiC and nitrides. Our DFT code often warns that a k-mesh, which is shifted off Γ, lacks the crystal's symmetry. For 107 bulk crystals with that warning, the HSE06 gaps were within 0.1 eV of VASP's. Its effect on the slabs is untested.", "warnings": ["HSE06 can miss a magnet's gap by over 1 eV. It makes those of iron(III)'s and chromium(III)'s oxides too wide, and those of manganese(II)'s compounds too narrow.", "Nothing tests how far the two crystals would react in time, or whether this interface could be grown. Other faces, endings or oxygen contents can give very different values."], "caution": "Some of these results are doubtful; see the notes after them.", "substrate": {"formula": "NiTiO3", "space_group": "R-3", "lattice_lengths_A": [5.018, 5.018, 13.658], "face": "(0001)", "cells_in_the_ending": 1, "outer_planes_before_relaxing": "Ni, O₃ at 0.9 Å, Ti at 1.7 Å, Ti at 2.4 Å", "on_the_relaxed_bare_face": "each element's outermost atom lies at a depth of 0.0 Å for Ni, 0.5 Å for O and 1.3 Å for Ti", "hse06_gap_eV": 4.17, "r2scan_rvv10_gap_without_spin_orbit_coupling_eV": 2.34, "spin_orbit_coupling_included": false, "bare_ionisation_energy_eV": 6.54, "bare_electron_affinity_eV": 2.37}, "film": {"formula": "RuAl", "space_group": "Pm-3m", "lattice_lengths_A": [2.979, 2.979, 2.979], "face": "(111)", "cells_in_the_ending": 1, "outer_planes_before_relaxing": "Ru, Al at 0.9 Å, Ru at 1.7 Å, Al at 2.6 Å", "on_the_relaxed_bare_face": "each element's outermost atom lies at a depth of 0.0 Å for Ru and 0.9 Å for Al", "note": "The lattice lengths are the unstrained crystal's, and the bare levels the strained film's.", "bare_work_function_eV": 4.7}, "fit": "4 cells of RuAl(111) on 3 of NiTiO₃(0001), with [1-10] along [10-10], in 65.4 Å² and 176 atoms; the film is strained by +3.2% and +3.2% in the plane and −1.6% along its normal", "values": {"electron_barrier_eV": 1.76, "hole_barrier_eV": 2.4, "work_of_separation_J_per_m2": 2.28, "shortest_distance_across_A": 2.03, "interface_dipole_eV": 0.57}, "standard_errors": {}, "definitions": {"electron_barrier_eV": "The substrate's conduction edge less the Fermi level.", "hole_barrier_eV": "The Fermi level less the substrate's valence edge.", "work_of_separation_J_per_m2": "The energy to part the interface into two relaxed slabs, with the film still strained.", "shortest_distance_across_A": "The shortest distance between an atom of the substrate and one of the film.", "interface_dipole_eV": "How far joining raises the film's levels against the substrate's, from where a common vacuum level puts them."}, "search": ["the learned potential PET-MAD, with D3's dispersion, relaxed 32 placings of 2 pairs of endings, and has a work of separation of 1.55 J/m² for this one", "NiTiO₃ ends, before relaxing and in one cell of its face, in Ni, O₃ at 0.9 Å, Ti at 1.7 Å, Ti at 2.4 Å", "RuAl ends, before relaxing and in one cell of its face, in Ru, Al at 0.9 Å, Ru at 1.7 Å, Al at 2.6 Å", "the potential has no spin, and was given Mg in place of Ni"], "other_endings": ["in the same DFT with RuAl ending in Al, Ru at 0.9 Å, Al at 1.7 Å, Ru at 2.6 Å, which ranks 0.08 J/m² behind: electron barrier 0.58 eV, hole barrier 3.58 eV, dipole +1.67 eV and work of separation 2.25 J/m², with a bare work function of 4.62 eV for RuAl and Al–O nearest across (its joined cell's furthest atom, of Ni, moved 1.99 Å; less sure, for a field in a slab, a rearranged joined cell and moments that reversed or collapsed)"], "bonding": "shortest distance across 2.03 Å (Ru–O, the film's atom first); contacts within 1.17 times their covalent radii and 0.7 Å of both atoms' shortest: Ru–O 7.6 per nm² at 2.03–2.43 Å, Al–Ni 4.6 per nm² at 2.28–2.73 Å, Ru–Ni 12.2 per nm² at 2.50–2.74 Å", "magnetism": ["bulk NiTiO₃ is antiferromagnetic, with 1.6 µB on Ni, which came lowest from 8 collinear starts in VASP's r²SCAN before it was relaxed, by 3 meV for each magnetic atom; longer and non-collinear orders weren't tried, and the real crystal's may differ", "in our DFT code's spheres, which differ from VASP's, its magnetic atoms nearest the interface have 0.9 to 1.4 µB on Ni, against 1.5 µB on Ni at the bare face; inside the slab they have 1.6 µB on Ni", "NiTiO₃'s cells are counted as magnetic ones, and its slab's moments needn't cancel", "with spins started as in the bulk, the joined cell has −1.4 µB, and its parts 0.0"], "moments_of_the_structures_atoms_bohr_magnetons": [1.55, 0.08, 0.08, 0.08, 0.01, -0.04, -0.07, -0.07, -0.07, -1.62, -1.63, -0.07, -0.07, -0.07, -0.04, 0.05, 0.07, 0.07, 0.07, 1.62, 1.62, 0.07, 0.07, 0.07, 0.05, -0.04, -0.07, -0.07, -0.07, -1.62, -1.62, -0.07, -0.07, -0.07, -0.04, -0.01, 0.01, 0.04, 0.03, 0.87, 1.55, 0.08, 0.08, 0.08, 0.01, -0.04, -0.07, -0.07, -0.07, -1.62, -1.63, -0.07, -0.07, -0.07, -0.04, 0.05, 0.07, 0.07, 0.07, 1.62, 1.62, 0.07, 0.07, 0.07, 0.05, -0.04, -0.07, -0.06, -0.07, -1.61, -1.61, -0.07, -0.07, -0.07, -0.03, 0.01, 0.06, 0.02, 0.03, 1.23, 1.55, 0.08, 0.08, 0.08, 0.01, -0.04, -0.07, -0.07, -0.07, -1.62, -1.63, -0.07, -0.07, -0.07, -0.04, 0.05, 0.07, 0.07, 0.07, 1.62, 1.62, 0.07, 0.07, 0.07, 0.05, -0.04, -0.07, -0.07, -0.07, -1.62, -1.62, -0.07, -0.07, -0.07, -0.05, 0.01, 0.06, 0.03, 0.05, 1.36, 0.0, 0.01, 0.0, -0.12, 0.01, -0.23, 0.01, -0.23, 0.01, -0.07, 0.0, 0.1, -0.02, 0.44, 0.0, -0.02, 0.0, -0.09, 0.01, -0.21, 0.01, -0.24, 0.01, -0.12, -0.01, 0.13, -0.02, 0.14, 0.0, -0.01, 0.0, -0.1, 0.01, -0.21, 0.01, -0.22, 0.0, -0.07, -0.01, 0.61, -0.02, 0.82, 0.0, 0.0, 0.0, -0.1, 0.01, -0.21, 0.01, -0.22, 0.0, -0.05, -0.0, 0.22, -0.01, 0.37], "structure": {"cell_A": [[7.528, 4.346, 0.0], [-7.528, 4.346, 0.0], [0.0, 0.0, 43.2]], "symbols": "Ni O O O Ti Ti O O O Ni Ni O O O Ti Ti O O O Ni Ni O O O Ti Ti O O O Ni Ni O O O Ti Ti O O O Ni Ni O O O Ti Ti O O O Ni Ni O O O Ti Ti O O O Ni Ni O O O Ti Ti O O O Ni Ni O O O Ti Ti O O O Ni Ni O O O Ti Ti O O O Ni Ni O O O Ti Ti O O O Ni Ni O O O Ti Ti O O O Ni Ni O O O Ti Ti O O O Ni Al Ru Al Ru Al Ru Al Ru Al Ru Al Ru Al Ru Al Ru Al Ru Al Ru Al Ru Al Ru Al Ru Al Ru Al Ru Al Ru Al Ru Al Ru Al Ru Al Ru Al Ru Al Ru Al Ru Al Ru Al Ru Al Ru Al Ru Al Ru", "substrate_atoms": 120, "positions_from_the_learned_potential_A": [[-0.0, 5.8, 6.99], [-3.39, 3.08, 7.35], [1.85, 5.75, 7.35], [-5.99, 4.21, 7.35], [2.51, 7.24, 8.18], [2.51, 4.35, 8.69], [-4.18, 4.21, 9.56], [3.23, 5.86, 9.55], [0.95, 7.32, 9.56], [-0.0, 5.8, 10.52], [-5.02, 2.9, 11.04], [-0.82, 4.49, 11.98], [-0.72, 7.16, 11.98], [1.54, 5.74, 11.98], [0.0, 8.69, 12.78], [-0.0, 5.79, 13.4], [-1.69, 5.65, 14.19], [0.72, 7.33, 14.19], [0.97, 4.4, 14.19], [2.51, 7.24, 15.14], [2.51, 4.35, 15.59], [1.69, 5.94, 16.54], [-5.74, 4.26, 16.54], [-3.48, 2.84, 16.54], [0.0, 5.79, 17.33], [2.51, 7.24, 17.95], [0.82, 7.1, 18.74], [0.72, 4.43, 18.74], [-1.54, 5.85, 18.74], [-0.01, 8.69, 19.65], [0.0, 5.8, 20.21], [-3.37, 3.04, 21.21], [1.8, 5.76, 21.21], [-5.97, 4.25, 21.16], [-5.04, 2.96, 22.1], [2.64, 4.38, 22.41], [-4.2, 4.24, 23.44], [3.26, 5.8, 23.48], [0.95, 7.32, 23.38], [0.01, 5.67, 23.73], [2.51, 1.45, 6.99], [-0.88, 7.43, 7.35], [-3.17, 5.75, 7.35], [4.05, 4.21, 7.35], [5.02, 2.9, 8.18], [-2.51, 4.35, 8.69], [5.86, 4.21, 9.56], [-1.79, 5.86, 9.55], [3.46, 2.97, 9.56], [2.51, 1.45, 10.52], [5.02, 2.9, 11.04], [-5.84, 4.49, 11.98], [1.79, 2.81, 11.98], [-3.48, 5.74, 11.98], [2.51, 4.35, 12.78], [2.51, 1.45, 13.4], [0.82, 1.31, 14.19], [3.23, 2.98, 14.19], [-4.05, 4.4, 14.19], [-2.51, 7.24, 15.14], [-2.51, 4.35, 15.59], [-3.33, 5.94, 16.54], [4.3, 4.26, 16.54], [-0.97, 7.19, 16.54], [-5.02, 5.79, 17.33], [5.02, 2.9, 17.95], [3.33, 2.76, 18.74], [-4.3, 4.43, 18.74], [0.97, 1.51, 18.74], [2.51, 4.34, 19.61], [-5.01, 5.79, 20.21], [-0.85, 7.39, 21.16], [-3.21, 5.7, 21.14], [4.08, 4.28, 21.14], [-2.5, 7.16, 22.04], [-2.57, 4.31, 22.58], [5.99, 4.06, 23.51], [-1.83, 5.82, 23.28], [3.5, 3.03, 23.3], [1.97, 2.56, 24.39], [5.02, 5.8, 6.99], [1.62, 3.08, 7.35], [-0.66, 1.4, 7.35], [-0.97, 4.21, 7.35], [-0.0, 2.9, 8.18], [-0.0, 8.69, 8.69], [0.84, 4.21, 9.56], [0.72, 1.51, 9.55], [-1.56, 2.97, 9.56], [-2.51, 1.45, 10.52], [-0.0, 2.9, 11.04], [4.2, 4.49, 11.98], [-3.23, 2.81, 11.98], [-0.97, 1.39, 11.98], [-2.51, 4.35, 12.78], [-2.51, 1.45, 13.4], [3.33, 5.65, 14.19], [-1.79, 2.98, 14.19], [5.99, 4.4, 14.19], [0.0, 2.9, 15.14], [7.53, 4.35, 15.59], [-0.82, 1.59, 16.54], [-0.72, 4.26, 16.54], [1.54, 2.84, 16.54], [-2.51, 1.45, 17.33], [-0.0, 2.9, 17.95], [-1.69, 2.76, 18.74], [5.74, 4.43, 18.74], [3.48, 5.85, 18.74], [-2.51, 4.35, 19.67], [-2.52, 1.46, 20.21], [1.67, 3.06, 21.09], [-0.72, 1.36, 21.16], [-0.95, 4.26, 21.18], [0.04, 2.88, 21.94], [0.02, 0.02, 22.52], [0.96, 4.05, 23.37], [0.67, 1.52, 23.32], [-1.57, 2.98, 23.44], [5.16, 5.66, 24.18], [4.3, 3.16, 36.21], [-0.72, 3.16, 35.53], [5.55, 5.34, 34.66], [4.3, 3.16, 33.78], [-0.72, 3.16, 32.98], [5.55, 5.33, 32.12], [4.29, 3.16, 31.28], [-0.72, 3.16, 30.43], [5.55, 5.34, 29.56], [4.3, 3.16, 28.77], [-0.69, 3.16, 27.91], [5.51, 5.33, 26.99], [4.35, 3.19, 26.26], [2.81, 5.85, 25.55], [0.54, 0.99, 36.21], [3.04, 5.34, 35.53], [1.79, 3.16, 34.66], [0.53, 0.99, 33.78], [3.04, 5.34, 32.98], [1.79, 3.16, 32.12], [0.53, 0.99, 31.28], [3.04, 5.34, 30.46], [1.79, 3.15, 29.57], [0.53, 0.98, 28.77], [3.07, 5.29, 27.99], [1.85, 3.15, 26.99], [0.45, 1.1, 26.32], [-0.57, 3.18, 25.32], [0.54, 5.34, 36.21], [-4.48, 5.34, 35.53], [1.79, 7.51, 34.66], [0.53, 5.33, 33.78], [-4.49, 5.34, 32.98], [1.79, 7.51, 32.12], [0.53, 5.34, 31.28], [-4.49, 5.33, 30.45], [1.79, 7.51, 29.6], [0.53, 5.34, 28.8], [-4.46, 5.38, 27.93], [1.74, 7.5, 26.98], [0.43, 5.26, 26.4], [-0.54, 7.71, 25.41], [-3.23, 3.16, 36.21], [-0.72, 7.51, 35.53], [-1.98, 5.34, 34.66], [-3.23, 3.16, 33.78], [-0.72, 7.51, 32.98], [-1.98, 5.33, 32.12], [-3.23, 3.16, 31.28], [-0.72, 7.51, 30.44], [-1.98, 5.33, 29.55], [-3.24, 3.17, 28.78], [-0.77, 7.51, 27.92], [-2.01, 5.36, 26.99], [-2.93, 3.16, 26.33], [-4.64, 4.59, 25.44]], "relaxed_positions_A": [[-0.0, 5.8, 6.99], [-3.39, 3.08, 7.35], [1.85, 5.75, 7.35], [-5.99, 4.21, 7.35], [2.51, 7.24, 8.18], [2.51, 4.35, 8.69], [-4.18, 4.21, 9.56], [3.23, 5.86, 9.55], [0.95, 7.32, 9.56], [-0.0, 5.8, 10.52], [-5.02, 2.9, 11.04], [-0.82, 4.49, 11.98], [-0.72, 7.16, 11.98], [1.54, 5.74, 11.98], [0.0, 8.69, 12.78], [0.0, 5.79, 13.4], [-1.69, 5.65, 14.19], [0.72, 7.33, 14.19], [0.97, 4.4, 14.19], [2.51, 7.24, 15.14], [2.51, 4.35, 15.59], [1.69, 5.94, 16.54], [-5.74, 4.26, 16.54], [-3.48, 2.84, 16.54], [0.0, 5.79, 17.33], [2.51, 7.24, 17.95], [0.82, 7.1, 18.74], [0.72, 4.43, 18.74], [-1.54, 5.85, 18.74], [0.0, 8.67, 19.7], [0.02, 5.79, 20.16], [-3.34, 3.01, 21.2], [1.85, 5.74, 21.12], [-5.92, 4.24, 21.12], [-5.03, 2.88, 22.06], [2.67, 4.25, 22.36], [-4.1, 4.16, 23.49], [3.28, 5.76, 23.41], [0.92, 7.31, 23.33], [0.13, 5.61, 24.02], [2.51, 1.45, 6.99], [-0.88, 7.43, 7.35], [-3.17, 5.75, 7.35], [4.05, 4.21, 7.35], [5.02, 2.9, 8.18], [-2.51, 4.35, 8.69], [5.86, 4.21, 9.56], [-1.79, 5.86, 9.55], [3.46, 2.97, 9.56], [2.51, 1.45, 10.52], [5.02, 2.9, 11.04], [-5.84, 4.49, 11.98], [1.79, 2.81, 11.98], [-3.48, 5.74, 11.98], [2.51, 4.35, 12.78], [2.51, 1.45, 13.4], [0.82, 1.31, 14.19], [3.23, 2.98, 14.19], [-4.05, 4.4, 14.19], [-2.51, 7.24, 15.14], [-2.51, 4.35, 15.59], [-3.33, 5.94, 16.54], [4.3, 4.26, 16.54], [-0.97, 7.19, 16.54], [-5.02, 5.79, 17.33], [5.02, 2.9, 17.95], [3.33, 2.76, 18.74], [-4.3, 4.43, 18.74], [0.97, 1.51, 18.74], [2.52, 4.35, 19.66], [-4.99, 5.76, 20.14], [-0.81, 7.38, 21.1], [-3.22, 5.69, 21.15], [4.14, 4.25, 21.12], [-2.4, 7.14, 22.04], [-2.53, 4.31, 22.54], [5.97, 4.15, 23.41], [-1.66, 5.8, 23.22], [3.49, 2.95, 23.36], [1.66, 2.86, 24.41], [5.02, 5.8, 6.99], [1.62, 3.08, 7.35], [-0.66, 1.4, 7.35], [-0.97, 4.21, 7.35], [-0.0, 2.9, 8.18], [-0.0, 8.69, 8.69], [0.84, 4.21, 9.56], [0.72, 1.51, 9.55], [-1.56, 2.97, 9.56], [-2.51, 1.45, 10.52], [-0.0, 2.9, 11.04], [4.2, 4.49, 11.98], [-3.23, 2.81, 11.98], [-0.97, 1.39, 11.98], [-2.51, 4.35, 12.78], [-2.51, 1.45, 13.4], [3.33, 5.65, 14.19], [-1.79, 2.98, 14.19], [5.99, 4.4, 14.19], [0.0, 2.9, 15.14], [7.53, 4.35, 15.59], [-0.82, 1.59, 16.54], [-0.72, 4.26, 16.54], [1.54, 2.84, 16.54], [-2.51, 1.45, 17.33], [0.0, 2.9, 17.95], [-1.69, 2.76, 18.74], [5.74, 4.43, 18.74], [3.48, 5.85, 18.74], [-2.51, 4.34, 19.72], [-2.51, 1.44, 20.15], [1.74, 3.01, 21.01], [-0.72, 1.34, 21.08], [-0.95, 4.25, 21.06], [0.04, 2.89, 21.83], [0.09, 0.06, 22.47], [0.91, 4.14, 23.11], [0.8, 1.54, 23.2], [-1.51, 2.9, 23.32], [5.13, 5.71, 24.29], [4.25, 3.21, 36.05], [-0.77, 3.21, 35.37], [5.5, 5.38, 34.51], [4.24, 3.2, 33.63], [-0.78, 3.21, 32.83], [5.5, 5.38, 31.97], [4.24, 3.21, 31.13], [-0.78, 3.21, 30.29], [5.5, 5.38, 29.41], [4.26, 3.19, 28.6], [-0.78, 3.17, 27.78], [5.48, 5.32, 26.82], [4.2, 3.2, 26.04], [2.63, 5.64, 25.33], [0.48, 1.03, 36.05], [2.99, 5.38, 35.37], [1.73, 3.21, 34.51], [0.48, 1.03, 33.63], [2.99, 5.38, 32.83], [1.73, 3.2, 31.97], [0.48, 1.03, 31.13], [2.99, 5.39, 30.3], [1.73, 3.19, 29.44], [0.49, 1.02, 28.58], [3.05, 5.34, 27.84], [1.76, 3.27, 26.87], [0.48, 1.18, 26.07], [-0.79, 3.32, 25.22], [0.48, 5.38, 36.05], [-4.54, 5.38, 35.37], [1.73, 7.55, 34.51], [0.48, 5.38, 33.63], [-4.54, 5.38, 32.83], [1.73, 7.55, 31.97], [0.48, 5.38, 31.13], [-4.54, 5.37, 30.27], [1.73, 7.56, 29.38], [0.49, 5.39, 28.66], [-4.55, 5.4, 27.75], [1.75, 7.53, 26.68], [0.32, 5.32, 26.27], [-0.61, 7.7, 25.18], [-3.28, 3.21, 36.05], [-0.77, 7.55, 35.37], [-2.03, 5.38, 34.51], [-3.29, 3.2, 33.63], [-0.78, 7.55, 32.83], [-2.03, 5.38, 31.97], [-3.29, 3.21, 31.13], [-0.77, 7.56, 30.28], [-2.03, 5.37, 29.41], [-3.3, 3.2, 28.61], [-0.78, 7.55, 27.75], [-2.08, 5.39, 26.85], [-3.18, 3.2, 26.16], [-4.53, 5.25, 25.18]], "largest_force_eV_per_A": 0.077}, "notes_on_the_results": {"warnings": ["The joined cell has rearranged, moving an atom of Ni in NiTiO₃ by 1.7 Å, and another search could end elsewhere."]}, "run_times": ["structure search with the learned potential PET-MAD and D3 (176 atoms): 482 s on 16 vCPUs (AMD EPYC).", "r²SCAN+rVV10 potentials and edges of a bulk crystal in our DFT code (20 atoms): 50 s on 16 vCPUs (Intel Xeon).", "HSE06 band edges of a bulk crystal in our DFT code (20 atoms): 26 s on 60 vCPUs (Intel Xeon).", "r²SCAN+rVV10 relaxation of a slab in our DFT code, 7 runs (56 to 176 atoms): 24 to 3,944 s each on 16 vCPUs (AMD EPYC).", "r²SCAN+rVV10 single point of a slab in our DFT code (176 atoms): 5,080 s on 60 vCPUs (Intel Xeon).", "r²SCAN+rVV10 single point of a slab in our DFT code, 3 runs (56 to 120 atoms): 17 to 241 s each on 16 vCPUs (AMD EPYC).", "r²SCAN+rVV10 single point of a slab in our DFT code (176 atoms): 801 s on 60 vCPUs (Intel Xeon)."]}